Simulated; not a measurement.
{"property": "nucleation of a metal on a surface: a small cluster, flat against heaped", "metal": "Ru", "atoms": 3, "substrate": "Ag(111)", "series": ["Ru clusters on Ag(111), by the number of atoms", "Clusters of 3 atoms on Ag(111), by the metal", "Clusters of 3 Ru atoms, by the substrate"], "slab": "The slab was cut from the bulk crystal, and its lowest 32 atoms are held. Its cell has 64 atoms.", "method": "Plane-wave PAW DFT, with a dipole correction, a 3×3 k-mesh and 0.15 eV of Gaussian smearing, from which the energies are extrapolated to none. r²SCAN+rVV10 (cutoff 450 eV) chose the structures. RPBE (420 eV) and PBEsol (420 eV) relaxed those again wherever they give a value, with no wider search. Each of these has its own lattice constant. In the DFT code each final energy had a search for lower electronic states with collinear spins, which doesn't try every magnetic order. There is no spin–orbit, zero-point or thermal term, and no vibrations were calculated. The free atom is in each method's lowest state, which needn't be the real atom's.", "search": "The learned potentials PET-MAD-S v1.6.0 and PET-OMat-S v1.0.0 (with D3) relaxed 200 random, grown and altered starts, and any that split or came within 4.3 Å of its periodic image was dropped. r²SCAN+rVV10 at 450 eV on a 2×2 k-mesh shifted off Γ began to relax 9 of their low structures, and went on with 6, of which 1 had the full settings. A potential also chose some of the relaxations' steps, but every structure here ends on DFT's own forces (at most 0.06 eV/Å, or 0.08 in the other relaxed methods).", "definitions": "A cluster is heaped if an atom sits on top of others, or stands over 1.2 Å above one and clearly further from the slab, so an upright one counts. Any other is called flat, and can be tilted, puckered or even three-dimensional. Either may be a saddle. One under which a bond of the slab has parted counts apart, as reacted. Reactions, alloying and defects weren't searched for. But for their difference, the energies are of the lower of flat and heaped, and a positive binding is a gain.", "known_errors": "This method missed our own marks against measurements. In r²SCAN+rVV10, dimers' binding on metals had a median error of 47% (0.09 eV; always guessing the measured median gives 34%), too strong in 6 of 14, with the right sign in 10 of 11 changes over 0.1 eV. Lone atoms' binding, nearly all on metals, had a median error of 26% (0.53 eV; always guessing the measured median gives 15%), too strong in 21 of 26, with the right sign in 48 of 62 changes over 0.1 eV. Whether the flat cluster of six is the lower gave the observed wetting in 50 of 59 pairs, and wrongly said 'wets' in 9 and 'does not wet' in 0, while guessing that metals alone are wetted gets 50. No nitride, silica or passivated face was among these. A search of twice the effort from another seed, on 25 random pairs of this sort, ended over 0.1 eV lower for 8 of 129 structures and as much higher for 1 (by at most 1.2 eV, or 11% of that one's binding against free atoms). It found 6 forms that the first hadn't, and missed 3. With a denser mesh (and a metal one layer thicker) or a wider sheet, the binding per atom of 12 clusters of four against free atoms moved by at most 0.09 eV (2%). Heaped less flat moved by at most 0.11 eV (10% of its mean size), but for one case whose new search missed the lowest heap, by 2.0 eV.", "energies_eV": {"binding per atom, against lone adatoms": {"r²SCAN+rVV10": 1.3, "RPBE": 1.45, "PBEsol": 1.74}, "binding of the last atom, against a lone adatom": {"r²SCAN+rVV10": 2.17, "RPBE": 2.28, "PBEsol": 2.75}, "energy per atom over the bulk metal": {"r²SCAN+rVV10": 2.69, "RPBE": 2.57, "PBEsol": 2.98}, "binding per atom, against free atoms": {"r²SCAN+rVV10": 3.98, "RPBE": 3.4, "PBEsol": 4.79}}, "agreement_on_the_sign": {"binding per atom, against lone adatoms": "all 3 methods agree"}, "forms_not_found": {"heaped": "Of the heaped structures that r²SCAN+rVV10 followed, 2 became flat."}, "structures_in_r²SCAN+rVV10": {"surface_cell_ang": [[11.53, 0.0], [5.77, 9.99]], "flat": {"shape": "planar", "raised_atoms": 0, "distances_between_neighbours_ang": [2.42, 2.42, 2.42], "each_atom's_nearest_in_the_slab_ang": ["Ag 2.69, Ag 2.76, Ag 3.04, Ag 3.08", "Ag 2.69, Ag 2.76, Ag 3.04, Ag 3.08", "Ag 2.69, Ag 2.76, Ag 3.04, Ag 3.08"], "heights_over_the_clean_slab's_highest_atom_but_H_ang": [2.1, 2.1, 2.1], "largest_move_of_a_slab_atom_but_H_ang": 0.28, "bader_charge_e": 0.16, "atoms'_Hirshfeld_moments_muB": [2.4, 2.4, 2.4], "moment_of_the_cell_muB": 7.5, "work_function_eV": 4.2, "binding_within_the_cluster_lifted_off_and_frozen_eV": 6.5, "binding_of_that_frozen_cluster_to_the_slab_eV": 5.43, "distance_to_its_periodic_image_ang": 9.5, "atoms_from_its_middle_ang": ["Ru -1.40 0.03 0.00", "Ru 0.67 -1.22 0.00", "Ru 0.72 1.20 0.00"], "nearest_slab_atoms_ang": ["Ag 1.49 2.60 -2.17", "Ag 1.50 -2.59 -2.17", "Ag -2.99 -0.01 -2.17", "Ag 0.00 0.00 -2.38", "Ag 2.80 0.00 -1.87", "Ag -1.40 -2.42 -1.87", "Ag -1.40 2.42 -1.87"]}}, "lone_adatom": {"binding_against_the_free_atom_eV": {"r²SCAN+rVV10": 2.68, "RPBE": 1.96, "PBEsol": 3.05}, "in_r²SCAN+rVV10": {"each_atom's_nearest_in_the_slab_ang": ["Ag 2.68, Ag 2.68, Ag 2.68"], "heights_over_the_clean_slab's_highest_atom_but_H_ang": [2.0], "largest_move_of_a_slab_atom_but_H_ang": 0.08, "bader_charge_e": 0.17, "atoms'_Hirshfeld_moments_muB": [2.9], "moment_of_the_cell_muB": 2.9, "work_function_eV": 4.17}}, "free_atom's_unpaired_electrons": {"r²SCAN+rVV10": 4.0, "RPBE": 4.0, "PBEsol": 4.0}, "bulk_metal_cohesive_energy_eV": {"r²SCAN+rVV10": 6.67, "RPBE": 5.98, "PBEsol": 7.77}, "clean_slab_in_r²SCAN+rVV10": {"work_function_eV": 4.53}, "other_runs": "Those of the lone adatom, the clean slab and the other references are in this pair's record of two atoms, and each smaller cluster's in its own.", "run_times": ["search for a cluster's structures on the learned potential PET-MAD-S v1.6.0 (67 atoms): 587 s on 8 vCPUs (AMD EPYC).", "search for a cluster's structures on the learned potential PET-OMat-S v1.0.0 (67 atoms): 148 s on 8 vCPUs (Intel Xeon).", "r²SCAN+rVV10 points of a first look at a cluster (first steps chosen on PET-MAD-S v1.6.0, corrected to them), in the DFT code, 4 runs (67 atoms): 176 to 3,075 s each on 8 vCPUs (AMD EPYC, Intel Xeon).", "r²SCAN+rVV10 points of a first look at a cluster (first steps chosen on PET-OMat-S v1.0.0, corrected to them), in the DFT code, 5 runs (67 atoms): 211 to 487 s each on 8 vCPUs (AMD EPYC, Intel Xeon).", "r²SCAN+rVV10 points that relax a cluster (first steps chosen on PET-MAD-S v1.6.0, corrected to them), in the DFT code, 2 runs (67 atoms): 284 to 832 s each on 8 vCPUs (AMD EPYC).", "r²SCAN+rVV10 points that relax a cluster (first steps chosen on PET-OMat-S v1.0.0, corrected to them), in the DFT code, 2 runs (67 atoms): 798 to 922 s each on 8 vCPUs (AMD EPYC, Intel Xeon).", "r²SCAN+rVV10 points that relax a cluster, with the search for lower states (first steps chosen on PET-MAD-S v1.6.0, corrected to them), in the DFT code (67 atoms): 977 s on 16 vCPUs (AMD EPYC).", "RPBE points that relax a cluster, with the search for lower states (first steps chosen on PET-MAD-S v1.6.0, corrected to them), in the DFT code (67 atoms): 688 s on 16 vCPUs (Intel Xeon).", "PBEsol points that relax a cluster, with the search for lower states (first steps chosen on PET-MAD-S v1.6.0, corrected to them), in the DFT code (67 atoms): 632 s on 16 vCPUs (Intel Xeon).", "r²SCAN+rVV10 single points of a cluster lifted off its slab, with the search for lower states, in the DFT code (3 atoms): 270 s on 8 vCPUs (Intel Xeon)."]}